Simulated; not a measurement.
{"material": "Pm-3m RuAl(110) on Cmc2₁ Y₃GaO₆(110)", "family": "metals on semiconductors and insulators", "design": {"substrate": "Y3GaO6", "film": "RuAl", "fit": 1}, "method": "One abrupt interface between two stoichiometric slabs in vacuum, at 0 K, with the film strained to the substrate. Each crystal was relaxed beforehand in r²SCAN+rVV10 in VASP. The learned potential PET-MAD ranked its faces and endings, and with D3 chose the arrangement, and but for a ferromagnet set the film's thinning and inner displacements and each slab's far face, which DFT holds as they are. r²SCAN+rVV10 in our DFT code (PAW, 480 eV, dipole correction) relaxed up to 6 Å on each side of the interface, and the same atoms of each slab alone, for up to three pairs of endings. The values are those of the pair with the highest work of separation less what its two cuts cost in the potential. Band edges are those of the unstrained bulk crystals in HSE06, plus any spin–orbit shift from r²SCAN in VASP, lined up by the atoms' potentials in each slab's middle, and followed to the interface along any field there.", "check_against_measurements": {"summary": "The barriers were compared with published measurements on 249 pairs, whatever face was measured and with a pair's two barriers related by its measured gap, and were 0.45 eV off for electrons and 0.53 for holes (root mean square), with the largest misses on wide gaps. Their differences between two substrates under one metal beat predicting none, though for electrons only narrowly without the gaps of over 5 eV, but those between two metals on one substrate didn't: they were 0.44 eV off against 0.38, though 70% of those measured at 0.2 eV or more had the right sign. The works were compared with those of 62 pairs, mostly from liquid drops on ceramics or glass and then raised by 28% (the median by which the solid metals' calculated surface energies exceed their liquids' measured surface tensions), and were 0.76 J/m² too high on average, most of all on nitrides, SiC and diamond, and their differences were worse than predicting none (1.04 against 0.54 J/m²). The dipole is unchecked. Where two metals' barriers were calculated to differ by 0.65 eV or more, the measured difference was typically a third of that, so a ranking of metals is the calculation's, and may not hold in real contacts. The 25 electron barriers that were calculated at 0.6 eV or less, with 1.5 eV or more for holes, were 0.5 eV too low on average. About a fifth of the library was added after this comparison: most of its magnets, ordered alloys and semimetals, every crystal of over 24 atoms, and those with Pr, Nd or a noble gas. Eleven electron barriers with those metals, seven of them Cr's, were then 0.77 eV off, or 0.43 without Cr on BN, which was 2.2 eV too low. Three more were stopped unfinished.", "properties": {"electron barrier": {"bar": "missed, with an error in a change of substrate of 0.63 eV, against a bar of 0.40 and 1.31 for predicting no change", "least_change_taken_as_resolved": "0.65 eV"}, "hole barrier": {"bar": "missed, with an error in a change of substrate of 0.80 eV, against a bar of 0.40 and 1.71 for predicting no change", "least_change_taken_as_resolved": "0.8 eV"}}, "failed": {"a barrier's change between two metals on one substrate": "an error of 0.44 eV, against a bar of 0.40 and 0.38 for predicting no change", "work of separation": "an error in a change of 1.04 J/m², against a bar of 0.45 and 0.54 for predicting no change"}}, "known_limit": "Against measurements of liquid metals on crystals with a gap, this method's works of separation did worse than predicting no change. They are those of ideal, clean faces, and can be many times the measured ones, above all on diamond, SiC and nitrides.", "warnings": ["Nothing tests whether the two crystals would react, or whether this interface could be grown. Other faces, endings or oxygen contents can give very different values."], "substrate": {"formula": "Y3GaO6", "space_group": "Cmc2_1", "lattice_lengths_A": [8.82, 11.061, 5.396], "face": "(110)", "cells_in_the_ending": 1, "outer_planes_before_relaxing": "O, YO at 0.4 Å, GaO at 1.1 Å, YO at 1.9 Å", "hse06_gap_eV": 5.43, "spin_orbit_coupling_included": true, "bare_ionisation_energy_eV": 6.37, "bare_electron_affinity_eV": 0.93}, "film": {"formula": "RuAl", "space_group": "Pm-3m", "lattice_lengths_A": [2.979, 2.979, 2.979], "face": "(110)", "cells_in_the_ending": 1, "outer_planes_before_relaxing": "RuAl, RuAl at 2.1 Å", "bare_work_function_eV": 4.82}, "fit": "3 cells of RuAl(110) on 1 of Y₃GaO₆(110), with [1-11] along [001], in 38.2 Å² and 96 atoms; the film is strained by +4.6% and −3.0% in the plane and −0.2% along its normal", "values": {"electron_barrier_eV": 2.08, "hole_barrier_eV": 3.35, "work_of_separation_J_per_m2": 1.32, "shortest_distance_across_A": 1.89, "interface_dipole_eV": 1.81}, "standard_errors": {}, "definitions": {"electron_barrier_eV": "The substrate's conduction edge less the Fermi level.", "hole_barrier_eV": "The Fermi level less the substrate's valence edge.", "work_of_separation_J_per_m2": "The energy to part the interface into two relaxed slabs, with the film still strained.", "shortest_distance_across_A": "The shortest distance between an atom of the substrate and one of the film.", "interface_dipole_eV": "How far joining raises the film's levels against the substrate's, from where a common vacuum level puts them."}, "search": ["the learned potential PET-MAD, with D3's dispersion, relaxed 32 placings, and has a work of separation of 1.43 J/m² for this one", "Y₃GaO₆ ends, before relaxing and in one cell of its face, in O, YO at 0.4 Å, GaO at 1.1 Å, YO at 1.9 Å", "RuAl ends, before relaxing and in one cell of its face, in RuAl, RuAl at 2.1 Å"], "other_endings": [], "bonding": "shortest distance across 1.89 Å (Al–O, the film's atom first); contacts within 1.17 times their covalent radii and 0.7 Å of both atoms' shortest: Al–O 2.6 per nm² at 1.89 Å, Ru–O 2.6 per nm² at 2.27 Å, Ru–Y 2.6 per nm² at 2.74 Å, Al–Y 2.6 per nm² at 3.34 Å", "structure": {"cell_A": [[5.396, 0.0, 0.0], [0.0, 7.073, 0.0], [0.0, 0.0, 46.08]], "symbols": "O Y O Ga O Y O O Y O O Y O O Y O Ga O Y O O Y O Ga O Y O O Y O O Y O O Y O Ga O Y O O Y O Ga O Y O O Y O O Y O O Y O Ga O Y O Ru Al Ru Al Ru Al Ru Al Ru Al Ru Al Ru Al Ru Al Ru Al Ru Al Ru Al Ru Al Ru Al Ru Al Ru Al Ru Al Ru Al Ru Al", "substrate_atoms": 60, "positions_from_the_learned_potential_A": [[1.51, 6.77, 6.89], [2.26, 4.75, 7.17], [1.37, 2.82, 7.13], [2.21, 1.25, 7.62], [3.99, 1.38, 7.95], [5.18, 6.66, 8.54], [3.93, 4.74, 8.43], [1.18, 4.93, 8.99], [5.35, 3.0, 9.08], [1.27, 1.09, 9.31], [3.99, 6.8, 10.44], [2.69, 4.8, 10.6], [3.92, 2.92, 10.81], [1.21, 3.19, 11.11], [2.44, 1.34, 11.21], [1.4, 6.39, 11.83], [4.98, 6.58, 11.99], [4.01, 5.1, 12.59], [5.15, 3.15, 12.72], [4.2, 0.84, 13.05], [1.5, 1.51, 13.59], [2.45, 6.28, 13.93], [1.31, 4.33, 14.05], [2.28, 2.85, 14.66], [4.1, 3.04, 14.81], [5.15, 1.02, 15.38], [3.92, 6.24, 15.55], [1.22, 6.53, 15.78], [0.0, 4.61, 16.07], [1.31, 2.59, 16.23], [4.01, 1.34, 17.31], [2.7, 6.38, 17.48], [3.92, 4.47, 17.76], [1.22, 4.76, 17.99], [2.45, 2.9, 18.16], [1.4, 0.88, 18.73], [4.98, 1.08, 18.89], [4.01, 6.67, 19.49], [5.15, 4.72, 19.61], [4.2, 2.41, 19.95], [1.5, 3.09, 20.49], [2.45, 0.78, 20.82], [1.31, 5.9, 20.95], [2.28, 4.42, 21.52], [4.1, 4.61, 21.72], [5.14, 2.59, 22.28], [3.91, 0.75, 22.45], [1.22, 1.01, 22.71], [5.39, 6.19, 22.94], [1.32, 4.18, 23.1], [4.01, 2.87, 24.24], [2.66, 0.92, 24.42], [3.88, 6.07, 24.59], [1.23, 6.29, 24.98], [2.48, 4.39, 24.99], [1.38, 2.52, 25.58], [5.0, 2.64, 25.83], [4.04, 1.19, 26.45], [5.06, 6.32, 26.42], [4.3, 4.14, 26.74], [1.98, 0.28, 39.19], [1.07, 4.99, 39.18], [0.17, 6.17, 37.11], [2.87, 6.17, 37.13], [1.97, 0.28, 35.04], [1.07, 4.99, 35.03], [0.18, 6.17, 32.94], [2.88, 6.16, 32.96], [1.98, 0.3, 30.9], [1.14, 4.94, 30.92], [0.2, 6.17, 29.01], [2.8, 6.18, 28.88], [3.77, 4.99, 39.19], [2.87, 2.63, 39.18], [1.97, 3.81, 37.11], [4.67, 3.81, 37.13], [3.77, 4.99, 35.04], [2.87, 2.64, 35.03], [1.98, 3.8, 32.94], [4.68, 3.81, 32.94], [3.79, 4.98, 30.83], [2.89, 2.63, 30.78], [1.93, 3.82, 28.75], [4.57, 3.83, 28.59], [0.18, 2.63, 39.19], [4.67, 0.28, 39.18], [3.77, 1.46, 37.11], [1.07, 1.46, 37.13], [0.17, 2.64, 35.04], [4.67, 0.28, 35.03], [3.76, 1.47, 32.95], [1.04, 1.47, 32.94], [0.15, 2.64, 30.78], [4.61, 0.33, 30.91], [3.79, 1.37, 28.62], [1.13, 1.44, 28.8]], "relaxed_positions_A": [[1.51, 6.77, 6.89], [2.26, 4.75, 7.17], [1.37, 2.82, 7.13], [2.21, 1.25, 7.62], [3.99, 1.38, 7.95], [5.18, 6.66, 8.54], [3.93, 4.74, 8.43], [1.18, 4.93, 8.99], [5.35, 3.0, 9.08], [1.27, 1.09, 9.31], [3.99, 6.8, 10.44], [2.69, 4.8, 10.6], [3.92, 2.92, 10.81], [1.21, 3.19, 11.11], [2.44, 1.34, 11.21], [1.4, 6.39, 11.83], [4.98, 6.58, 11.99], [4.01, 5.1, 12.59], [5.15, 3.15, 12.72], [4.2, 0.84, 13.05], [1.5, 1.51, 13.59], [2.45, 6.28, 13.93], [1.31, 4.33, 14.05], [2.28, 2.85, 14.66], [4.1, 3.04, 14.81], [5.15, 1.02, 15.38], [3.92, 6.24, 15.55], [1.22, 6.53, 15.78], [0.0, 4.61, 16.07], [1.31, 2.59, 16.23], [4.01, 1.34, 17.31], [2.7, 6.38, 17.48], [3.92, 4.47, 17.76], [1.22, 4.76, 17.99], [2.45, 2.9, 18.16], [1.4, 0.88, 18.73], [4.98, 1.08, 18.89], [4.01, 6.67, 19.49], [5.15, 4.72, 19.61], [4.2, 2.41, 19.95], [1.5, 3.09, 20.49], [2.45, 0.78, 20.82], [1.31, 5.9, 20.95], [2.28, 4.43, 21.53], [4.09, 4.61, 21.71], [5.14, 2.59, 22.29], [3.91, 0.75, 22.44], [1.21, 1.01, 22.69], [5.38, 6.19, 22.95], [1.31, 4.18, 23.1], [3.99, 2.89, 24.21], [2.65, 0.92, 24.42], [3.87, 6.07, 24.6], [1.21, 6.29, 24.97], [2.46, 4.39, 25.0], [1.35, 2.5, 25.51], [4.98, 2.66, 25.8], [4.03, 1.21, 26.43], [5.05, 6.34, 26.43], [4.31, 4.16, 26.71], [1.99, 0.25, 39.3], [1.09, 4.97, 39.29], [0.19, 6.15, 37.22], [2.88, 6.15, 37.24], [1.98, 0.25, 35.15], [1.08, 4.97, 35.13], [0.18, 6.16, 33.05], [2.9, 6.14, 33.04], [1.98, 0.27, 30.98], [1.16, 4.94, 31.1], [0.28, 6.03, 29.08], [2.89, 6.17, 28.97], [3.79, 4.97, 39.3], [2.88, 2.61, 39.29], [1.98, 3.79, 37.22], [4.68, 3.79, 37.24], [3.78, 4.97, 35.15], [2.88, 2.61, 35.13], [2.02, 3.76, 33.06], [4.71, 3.79, 33.03], [3.82, 4.95, 30.91], [2.89, 2.6, 30.88], [1.77, 3.87, 28.92], [4.37, 3.8, 28.56], [0.19, 2.61, 39.3], [4.68, 0.25, 39.29], [3.78, 1.43, 37.22], [1.08, 1.43, 37.24], [0.18, 2.61, 35.15], [4.68, 0.25, 35.13], [3.76, 1.45, 33.04], [1.04, 1.45, 33.02], [0.16, 2.64, 30.87], [4.63, 0.31, 30.97], [3.79, 1.36, 28.69], [1.12, 1.39, 28.86]], "largest_force_eV_per_A": 0.013}, "run_times": ["structure search with the learned potential PET-MAD and D3 (96 atoms): 169 s on 16 vCPUs (AMD EPYC).", "r²SCAN+rVV10 potentials and edges of a bulk crystal in our DFT code (20 atoms): 9 s on 16 vCPUs (AMD EPYC).", "HSE06 band edges of a bulk crystal in our DFT code (20 atoms): 7 s on 60 vCPUs (AMD EPYC).", "r²SCAN+rVV10 relaxation of a slab in our DFT code, 3 runs (36 to 96 atoms): 40 to 199 s each on 16 vCPUs (AMD EPYC).", "r²SCAN+rVV10 single point of a slab in our DFT code, 3 runs (36 to 96 atoms): 27 to 145 s each on 16 vCPUs (AMD EPYC)."]}